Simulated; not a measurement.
{"series": "Thermal ALD from Rh(acac)(CO)2 and SiH4", "what_changes": "the film or its face", "about": "These values are gathered from the members' own records, and the series may have further members that aren't given here. A pair of members is compared in the methods that have both. The methods disagree on it if two put it in opposite orders, each by more than any stated margin, and it's otherwise too close to tell if one is within that margin. Signs are counted likewise. A percentage is null where the mean size is within the margin. Agreement between methods doesn't show that they're right.", "quantities": [{"quantity": "the lowest temperature at which the precursor by itself goes on depositing its metal, or a carbide, nitride, oxide or phosphide of it, in K", "methods_and_checks": ["Our own mean-field simulations of thermal ALD on one face of the film, every 25 °C from 50 to 650 °C, with rate constants from plane-wave DFT: rev-vdW-DF2's structures and vibrations, and each functional's single points. Doses are 10 Pa of the precursor for 2 s and 100 Pa of each co-reactant for 10 s. optB88-vdW is close kin to rev-vdW-DF2, and RPBE has no dispersion, which can give a molecule a false barrier to landing. The model has only the film's own surface and buries free carbon only where a quantity says so, so it can miss the decomposition that ends a real window. It assumes that by-products never return, so that an uphill cycle can run, that a dose of Si or B limits itself, and that just one layer of a compound film can react in a cycle, and mixes freely. It also assumes that H and a co-reactant's own species don't crowd the precursor's, though in DFT's layers they do. Many windows rest on that, so a note gives rev-vdW-DF2's value with shared crowding where it differs. Each cycle has its own list of steps, whose choice can change a carbon-bearing precursor's growth hundreds of times, and decide whether there is any. A full layer can jam, since a step's products need their whole size in it, which can give a false lack of growth. Growth can be very sensitive to those sizes: making one residue 7% smaller cut one cycle's a hundredfold, and giving fragments that differ only in H their own sizes, in place of one, moved some onsets by over 200 K, in several functionals alike. Growth counts as the film's where it's near its composition, the precursor doesn't go on depositing with its residues, and no one foreign solid stays favoured, with over one atom a nm² of its foreign elements on the face, through all the doses (in unlimited growth, the precursor's) of the last cycle, or of most of the last ones where they swing. One usually is after some dose, so a real film may be impure. Growth doesn't count as self-limited where a longer dose of the precursor, or of a co-reactant with Al or Zn, was found to raise the deposit steeply, to several layers. All four functionals put every checked deposition from a halide, a carbonyl or RuO4 too far uphill, by about half of its enthalpy's mean size, so a lack of growth, or etching, may be false even where they agree. This model missed our pass mark against published processes (70% of each outcome right, and temperatures within 50 K, better than guessing their median and 75% in order). So did an earlier version, whose cases guided its changes. It ran at its own doses, on flat faces, and is fitted to no case, but wasn't built blind to any. Growth counted, self-limited or not, at any temperature that the paper tried, unless one foreign solid stayed favoured. The figures are rev-vdW-DF2's. Its new cases are too few for a pass. Of 6 processes that grew the metal, it grew it in 3, but all of those are just old cases with one more dose. In 6 that grew an oxide or a nitride, it grew no metal, but nothing else either. For 7 precursors, its temperatures of decomposition were a mean 219 K from the published ones (42% of the absolute temperature; +162 K with its sign), or 120 K (23%; +40 K) if their carbon can become graphite, against 85 K for guessing their median. Many of the published ones are only upper bounds, and one is disputed. On the old cases, which are no test of the changes, it grew the metal in 19 of the 24 that did (RPBE in 4, and rev-vdW-DF2 in 2 if every adsorbate crowds every other), and wrongly in 3 of the 11 that didn't. It was off by 78 K (16%; +58 K) in 18 lowest reported temperatures of growth, against 47 K for guessing, and by 267 K (50%; +255 K) in 8 of decomposition, or 126 K (24%; +37 K) with graphite, against 86 K. Temperatures outside 50 to 650 °C count as those ends, and without graphite 9 of the 15 precursors didn't decompose below 650 °C. Most of the processes that grew the metal burn the ligands of Ru, Rh or Ir, and none confirms the model's growth from a chloride, or of a silicide or an aluminide. The model also missed our pass mark on published processes for Co, Cu, Ni, Pt, W and four nitrides, with no silicide or aluminide among them. They were listed beforehand, but the model was then changed after runs on closely related cycles, and a few weren't calculated. In rev-vdW-DF2 it grew the metal in 13 of 15 that did (7 if every adsorbate crowds every other, and 4 in RPBE), though two of those were only a Cu precursor's own decomposition. The count stayed at 13 until more of nitrogen's steps were added, which made it 14, but that came after these results had been seen, so the gain is no test. It grew the metal in just 2 of 12 more that had been set aside as poorer tests. It grew a conducting nitride in 2 of 10 that did, and only from 450 °C. Of 28 that gave an oxide, another nitride or nothing, it wrongly grew the conductor in 11 (4 with that crowding), and nothing in 14. With O₂ or O₃ as the only co-reactant, all 12 processes of Co, Cu, Ni and W really gave oxides, but it gave the metal in 7. It was off by a mean 122 K (23% of the absolute temperature; +89 K with its sign) in 11 lowest reported temperatures of growth, most of all on the nitrides, against 79 K for guessing their median. In 11 temperatures of decomposition, many only bounds and none on Cu or Ni, it was off by 264 K (51%; +264 K), or 135 K (26%; +84 K) with graphite, against 66 K. Those figures count as 650 °C the 2 that didn't grow below that, and the 7 that didn't decompose (1 with graphite)."], "members": [{"member": "MnP-type RhSi(011)", "note": "No temperature can be given in r²SCAN+rVV10. Any metal from the precursor by itself grows at this compound face's rates, though it would soon cover the face, so such growth may be false. As the precursor lands, a ligand already lets go of much of its hold on the metal, so its binding includes that, and its first barriers aren't those of the whole molecule. Whether a search finds such a form is partly chance, and can make similar precursors' binding differ by over 2 eV. The precursor's carbon has no sink in the model's main runs, so any that stays shuts the face, and limits the growth by assumption. A lack of deposition by the precursor alone, or a window's upper end, is therefore no sign that it's stable. In the other limit, if its carbon can also become graphite with no barrier, which may be too easy, the precursor alone first goes on depositing at 575 °C in rev-vdW-DF2. Only bare C atoms and chains become graphite, so any other fragments can jam the face, and delay that by over 100 K. Near or below the simulated amounts of O*, DFT's layers rebuild the face or react, so their saturation is unsure, and a real face may go on reacting.", "rev-vdW-DF2": 848.0, "optB88-vdW": 898.0, "RPBE": 823.0}, {"member": "Rh(100)", "note": "No temperature can be given in rev-vdW-DF2, r²SCAN+rVV10, optB88-vdW and RPBE. The precursor's carbon has no sink in the model's main runs, so any that stays shuts the face, and limits the growth by assumption. A lack of deposition by the precursor alone, or a window's upper end, is therefore no sign that it's stable. In the other limit, if its carbon can also become graphite with no barrier, which may be too easy, the precursor alone first goes on depositing at 125 °C in rev-vdW-DF2. Only bare C atoms and chains become graphite, so any other fragments can jam the face, and delay that by over 100 K. Near or below the simulated amounts of C*, DFT's layers rebuild the face or react, so their saturation is unsure, and a real face may go on reacting."}, {"member": "Rh(111)", "note": "No temperature can be given in RPBE. The precursor's carbon has no sink in the model's main runs, so any that stays shuts the face, and limits the growth by assumption. A lack of deposition by the precursor alone, or a window's upper end, is therefore no sign that it's stable. In the other limit, if its carbon can also become graphite with no barrier, which may be too easy, the precursor alone first goes on depositing at 150 °C in rev-vdW-DF2. Only bare C atoms and chains become graphite, so any other fragments can jam the face, and delay that by over 100 K. Near or below the simulated amounts of CHC*, DFT's layers rebuild the face or react, so their saturation is unsure, and a real face may go on reacting.", "rev-vdW-DF2": 523.0, "r²SCAN+rVV10": 548.0, "optB88-vdW": 473.0}, {"member": "Rh(211)", "note": "No temperature can be given in rev-vdW-DF2, r²SCAN+rVV10, optB88-vdW and RPBE. In the model all sites are alike, and each fragment and top has the best place that was found, so on this face every site can act as the step's edge, and the terraces have no paths of their own. As the precursor lands, a ligand already lets go of much of its hold on the metal, so its binding includes that, and its first barriers aren't those of the whole molecule. Whether a search finds such a form is partly chance, and can make similar precursors' binding differ by over 2 eV. The precursor's carbon has no sink in the model's main runs, so any that stays shuts the face, and limits the growth by assumption. A lack of deposition by the precursor alone, or a window's upper end, is therefore no sign that it's stable. In the other limit, if its carbon can also become graphite with no barrier, which may be too easy, the precursor alone first goes on depositing at 125 °C in rev-vdW-DF2. Only bare C atoms and chains become graphite, so any other fragments can jam the face, and delay that by over 100 K. Near or below the simulated amounts of C*, DFT's layers rebuild the face or react, so their saturation is unsure, and a real face may go on reacting."}]}, {"quantity": "the lowest temperature at which one dose of the precursor by itself leaves a C atom a nm² in broken ligands, in K", "methods_and_checks": ["Our own mean-field simulations of thermal ALD on one face of the film, every 25 °C from 50 to 650 °C, with rate constants from plane-wave DFT: rev-vdW-DF2's structures and vibrations, and each functional's single points. Doses are 10 Pa of the precursor for 2 s and 100 Pa of each co-reactant for 10 s. optB88-vdW is close kin to rev-vdW-DF2, and RPBE has no dispersion, which can give a molecule a false barrier to landing. The model has only the film's own surface and buries free carbon only where a quantity says so, so it can miss the decomposition that ends a real window. It assumes that by-products never return, so that an uphill cycle can run, that a dose of Si or B limits itself, and that just one layer of a compound film can react in a cycle, and mixes freely. It also assumes that H and a co-reactant's own species don't crowd the precursor's, though in DFT's layers they do. Many windows rest on that, so a note gives rev-vdW-DF2's value with shared crowding where it differs. Each cycle has its own list of steps, whose choice can change a carbon-bearing precursor's growth hundreds of times, and decide whether there is any. A full layer can jam, since a step's products need their whole size in it, which can give a false lack of growth. Growth can be very sensitive to those sizes: making one residue 7% smaller cut one cycle's a hundredfold, and giving fragments that differ only in H their own sizes, in place of one, moved some onsets by over 200 K, in several functionals alike. Growth counts as the film's where it's near its composition, the precursor doesn't go on depositing with its residues, and no one foreign solid stays favoured, with over one atom a nm² of its foreign elements on the face, through all the doses (in unlimited growth, the precursor's) of the last cycle, or of most of the last ones where they swing. One usually is after some dose, so a real film may be impure. Growth doesn't count as self-limited where a longer dose of the precursor, or of a co-reactant with Al or Zn, was found to raise the deposit steeply, to several layers. All four functionals put every checked deposition from a halide, a carbonyl or RuO4 too far uphill, by about half of its enthalpy's mean size, so a lack of growth, or etching, may be false even where they agree. This model missed our pass mark against published processes (70% of each outcome right, and temperatures within 50 K, better than guessing their median and 75% in order). So did an earlier version, whose cases guided its changes. It ran at its own doses, on flat faces, and is fitted to no case, but wasn't built blind to any. Growth counted, self-limited or not, at any temperature that the paper tried, unless one foreign solid stayed favoured. The figures are rev-vdW-DF2's. Its new cases are too few for a pass. Of 6 processes that grew the metal, it grew it in 3, but all of those are just old cases with one more dose. In 6 that grew an oxide or a nitride, it grew no metal, but nothing else either. For 7 precursors, its temperatures of decomposition were a mean 219 K from the published ones (42% of the absolute temperature; +162 K with its sign), or 120 K (23%; +40 K) if their carbon can become graphite, against 85 K for guessing their median. Many of the published ones are only upper bounds, and one is disputed. On the old cases, which are no test of the changes, it grew the metal in 19 of the 24 that did (RPBE in 4, and rev-vdW-DF2 in 2 if every adsorbate crowds every other), and wrongly in 3 of the 11 that didn't. It was off by 78 K (16%; +58 K) in 18 lowest reported temperatures of growth, against 47 K for guessing, and by 267 K (50%; +255 K) in 8 of decomposition, or 126 K (24%; +37 K) with graphite, against 86 K. Temperatures outside 50 to 650 °C count as those ends, and without graphite 9 of the 15 precursors didn't decompose below 650 °C. Most of the processes that grew the metal burn the ligands of Ru, Rh or Ir, and none confirms the model's growth from a chloride, or of a silicide or an aluminide. The model also missed our pass mark on published processes for Co, Cu, Ni, Pt, W and four nitrides, with no silicide or aluminide among them. They were listed beforehand, but the model was then changed after runs on closely related cycles, and a few weren't calculated. In rev-vdW-DF2 it grew the metal in 13 of 15 that did (7 if every adsorbate crowds every other, and 4 in RPBE), though two of those were only a Cu precursor's own decomposition. The count stayed at 13 until more of nitrogen's steps were added, which made it 14, but that came after these results had been seen, so the gain is no test. It grew the metal in just 2 of 12 more that had been set aside as poorer tests. It grew a conducting nitride in 2 of 10 that did, and only from 450 °C. Of 28 that gave an oxide, another nitride or nothing, it wrongly grew the conductor in 11 (4 with that crowding), and nothing in 14. With O₂ or O₃ as the only co-reactant, all 12 processes of Co, Cu, Ni and W really gave oxides, but it gave the metal in 7. It was off by a mean 122 K (23% of the absolute temperature; +89 K with its sign) in 11 lowest reported temperatures of growth, most of all on the nitrides, against 79 K for guessing their median. In 11 temperatures of decomposition, many only bounds and none on Cu or Ni, it was off by 264 K (51%; +264 K), or 135 K (26%; +84 K) with graphite, against 66 K. Those figures count as 650 °C the 2 that didn't grow below that, and the 7 that didn't decompose (1 with graphite)."], "members": [{"member": "MnP-type RhSi(011)", "note": "Perhaps lower in rev-vdW-DF2, r²SCAN+rVV10, optB88-vdW and RPBE. Any metal from the precursor by itself grows at this compound face's rates, though it would soon cover the face, so such growth may be false. As the precursor lands, a ligand already lets go of much of its hold on the metal, so its binding includes that, and its first barriers aren't those of the whole molecule. Whether a search finds such a form is partly chance, and can make similar precursors' binding differ by over 2 eV. The precursor's carbon has no sink in the model's main runs, so any that stays shuts the face, and limits the growth by assumption. A lack of deposition by the precursor alone, or a window's upper end, is therefore no sign that it's stable. In the other limit, if its carbon can also become graphite with no barrier, which may be too easy, the precursor alone first goes on depositing at 575 °C in rev-vdW-DF2. Only bare C atoms and chains become graphite, so any other fragments can jam the face, and delay that by over 100 K. Near or below the simulated amounts of O*, DFT's layers rebuild the face or react, so their saturation is unsure, and a real face may go on reacting.", "rev-vdW-DF2": 323.0, "r²SCAN+rVV10": 323.0, "optB88-vdW": 323.0, "RPBE": 323.0}, {"member": "Rh(100)", "note": "Perhaps lower in rev-vdW-DF2, r²SCAN+rVV10, optB88-vdW and RPBE. The precursor's carbon has no sink in the model's main runs, so any that stays shuts the face, and limits the growth by assumption. A lack of deposition by the precursor alone, or a window's upper end, is therefore no sign that it's stable. In the other limit, if its carbon can also become graphite with no barrier, which may be too easy, the precursor alone first goes on depositing at 125 °C in rev-vdW-DF2. Only bare C atoms and chains become graphite, so any other fragments can jam the face, and delay that by over 100 K. Near or below the simulated amounts of C*, DFT's layers rebuild the face or react, so their saturation is unsure, and a real face may go on reacting.", "rev-vdW-DF2": 323.0, "r²SCAN+rVV10": 323.0, "optB88-vdW": 323.0, "RPBE": 323.0}, {"member": "Rh(111)", "note": "Perhaps lower in rev-vdW-DF2, r²SCAN+rVV10, optB88-vdW and RPBE. The precursor's carbon has no sink in the model's main runs, so any that stays shuts the face, and limits the growth by assumption. A lack of deposition by the precursor alone, or a window's upper end, is therefore no sign that it's stable. In the other limit, if its carbon can also become graphite with no barrier, which may be too easy, the precursor alone first goes on depositing at 150 °C in rev-vdW-DF2. Only bare C atoms and chains become graphite, so any other fragments can jam the face, and delay that by over 100 K. Near or below the simulated amounts of CHC*, DFT's layers rebuild the face or react, so their saturation is unsure, and a real face may go on reacting.", "rev-vdW-DF2": 323.0, "r²SCAN+rVV10": 323.0, "optB88-vdW": 323.0, "RPBE": 323.0}, {"member": "Rh(211)", "note": "Perhaps lower in rev-vdW-DF2, r²SCAN+rVV10, optB88-vdW and RPBE. In the model all sites are alike, and each fragment and top has the best place that was found, so on this face every site can act as the step's edge, and the terraces have no paths of their own. As the precursor lands, a ligand already lets go of much of its hold on the metal, so its binding includes that, and its first barriers aren't those of the whole molecule. Whether a search finds such a form is partly chance, and can make similar precursors' binding differ by over 2 eV. The precursor's carbon has no sink in the model's main runs, so any that stays shuts the face, and limits the growth by assumption. A lack of deposition by the precursor alone, or a window's upper end, is therefore no sign that it's stable. In the other limit, if its carbon can also become graphite with no barrier, which may be too easy, the precursor alone first goes on depositing at 125 °C in rev-vdW-DF2. Only bare C atoms and chains become graphite, so any other fragments can jam the face, and delay that by over 100 K. Near or below the simulated amounts of C*, DFT's layers rebuild the face or react, so their saturation is unsure, and a real face may go on reacting.", "rev-vdW-DF2": 323.0, "r²SCAN+rVV10": 323.0, "optB88-vdW": 323.0, "RPBE": 323.0}]}, {"quantity": "the lowest temperature at which the precursor by itself goes on depositing if its carbon can also become graphite with no barrier, in K", "methods_and_checks": ["Our own mean-field simulations of thermal ALD on one face of the film, every 25 °C from 50 to 650 °C, with rate constants from plane-wave DFT: rev-vdW-DF2's structures and vibrations, and each functional's single points. Doses are 10 Pa of the precursor for 2 s and 100 Pa of each co-reactant for 10 s. optB88-vdW is close kin to rev-vdW-DF2, and RPBE has no dispersion, which can give a molecule a false barrier to landing. The model has only the film's own surface and buries free carbon only where a quantity says so, so it can miss the decomposition that ends a real window. It assumes that by-products never return, so that an uphill cycle can run, that a dose of Si or B limits itself, and that just one layer of a compound film can react in a cycle, and mixes freely. It also assumes that H and a co-reactant's own species don't crowd the precursor's, though in DFT's layers they do. Many windows rest on that, so a note gives rev-vdW-DF2's value with shared crowding where it differs. Each cycle has its own list of steps, whose choice can change a carbon-bearing precursor's growth hundreds of times, and decide whether there is any. A full layer can jam, since a step's products need their whole size in it, which can give a false lack of growth. Growth can be very sensitive to those sizes: making one residue 7% smaller cut one cycle's a hundredfold, and giving fragments that differ only in H their own sizes, in place of one, moved some onsets by over 200 K, in several functionals alike. Growth counts as the film's where it's near its composition, the precursor doesn't go on depositing with its residues, and no one foreign solid stays favoured, with over one atom a nm² of its foreign elements on the face, through all the doses (in unlimited growth, the precursor's) of the last cycle, or of most of the last ones where they swing. One usually is after some dose, so a real film may be impure. Growth doesn't count as self-limited where a longer dose of the precursor, or of a co-reactant with Al or Zn, was found to raise the deposit steeply, to several layers. All four functionals put every checked deposition from a halide, a carbonyl or RuO4 too far uphill, by about half of its enthalpy's mean size, so a lack of growth, or etching, may be false even where they agree. This model missed our pass mark against published processes (70% of each outcome right, and temperatures within 50 K, better than guessing their median and 75% in order). So did an earlier version, whose cases guided its changes. It ran at its own doses, on flat faces, and is fitted to no case, but wasn't built blind to any. Growth counted, self-limited or not, at any temperature that the paper tried, unless one foreign solid stayed favoured. The figures are rev-vdW-DF2's. Its new cases are too few for a pass. Of 6 processes that grew the metal, it grew it in 3, but all of those are just old cases with one more dose. In 6 that grew an oxide or a nitride, it grew no metal, but nothing else either. For 7 precursors, its temperatures of decomposition were a mean 219 K from the published ones (42% of the absolute temperature; +162 K with its sign), or 120 K (23%; +40 K) if their carbon can become graphite, against 85 K for guessing their median. Many of the published ones are only upper bounds, and one is disputed. On the old cases, which are no test of the changes, it grew the metal in 19 of the 24 that did (RPBE in 4, and rev-vdW-DF2 in 2 if every adsorbate crowds every other), and wrongly in 3 of the 11 that didn't. It was off by 78 K (16%; +58 K) in 18 lowest reported temperatures of growth, against 47 K for guessing, and by 267 K (50%; +255 K) in 8 of decomposition, or 126 K (24%; +37 K) with graphite, against 86 K. Temperatures outside 50 to 650 °C count as those ends, and without graphite 9 of the 15 precursors didn't decompose below 650 °C. Most of the processes that grew the metal burn the ligands of Ru, Rh or Ir, and none confirms the model's growth from a chloride, or of a silicide or an aluminide. The model also missed our pass mark on published processes for Co, Cu, Ni, Pt, W and four nitrides, with no silicide or aluminide among them. They were listed beforehand, but the model was then changed after runs on closely related cycles, and a few weren't calculated. In rev-vdW-DF2 it grew the metal in 13 of 15 that did (7 if every adsorbate crowds every other, and 4 in RPBE), though two of those were only a Cu precursor's own decomposition. The count stayed at 13 until more of nitrogen's steps were added, which made it 14, but that came after these results had been seen, so the gain is no test. It grew the metal in just 2 of 12 more that had been set aside as poorer tests. It grew a conducting nitride in 2 of 10 that did, and only from 450 °C. Of 28 that gave an oxide, another nitride or nothing, it wrongly grew the conductor in 11 (4 with that crowding), and nothing in 14. With O₂ or O₃ as the only co-reactant, all 12 processes of Co, Cu, Ni and W really gave oxides, but it gave the metal in 7. It was off by a mean 122 K (23% of the absolute temperature; +89 K with its sign) in 11 lowest reported temperatures of growth, most of all on the nitrides, against 79 K for guessing their median. In 11 temperatures of decomposition, many only bounds and none on Cu or Ni, it was off by 264 K (51%; +264 K), or 135 K (26%; +84 K) with graphite, against 66 K. Those figures count as 650 °C the 2 that didn't grow below that, and the 7 that didn't decompose (1 with graphite)."], "members": [{"member": "MnP-type RhSi(011)", "note": "No temperature can be given in r²SCAN+rVV10 and optB88-vdW. With shared crowding, 748 K. Any metal from the precursor by itself grows at this compound face's rates, though it would soon cover the face, so such growth may be false. As the precursor lands, a ligand already lets go of much of its hold on the metal, so its binding includes that, and its first barriers aren't those of the whole molecule. Whether a search finds such a form is partly chance, and can make similar precursors' binding differ by over 2 eV. The precursor's carbon has no sink in the model's main runs, so any that stays shuts the face, and limits the growth by assumption. A lack of deposition by the precursor alone, or a window's upper end, is therefore no sign that it's stable. In the other limit, if its carbon can also become graphite with no barrier, which may be too easy, the precursor alone first goes on depositing at 575 °C in rev-vdW-DF2. Only bare C atoms and chains become graphite, so any other fragments can jam the face, and delay that by over 100 K. Near or below the simulated amounts of O*, DFT's layers rebuild the face or react, so their saturation is unsure, and a real face may go on reacting.", "rev-vdW-DF2": 848.0, "RPBE": 773.0}, {"member": "Rh(100)", "note": "The precursor's carbon has no sink in the model's main runs, so any that stays shuts the face, and limits the growth by assumption. A lack of deposition by the precursor alone, or a window's upper end, is therefore no sign that it's stable. In the other limit, if its carbon can also become graphite with no barrier, which may be too easy, the precursor alone first goes on depositing at 125 °C in rev-vdW-DF2. Only bare C atoms and chains become graphite, so any other fragments can jam the face, and delay that by over 100 K. Near or below the simulated amounts of C*, DFT's layers rebuild the face or react, so their saturation is unsure, and a real face may go on reacting.", "rev-vdW-DF2": 398.0, "r²SCAN+rVV10": 448.0, "optB88-vdW": 448.0, "RPBE": 398.0}, {"member": "Rh(111)", "note": "The precursor's carbon has no sink in the model's main runs, so any that stays shuts the face, and limits the growth by assumption. A lack of deposition by the precursor alone, or a window's upper end, is therefore no sign that it's stable. In the other limit, if its carbon can also become graphite with no barrier, which may be too easy, the precursor alone first goes on depositing at 150 °C in rev-vdW-DF2. Only bare C atoms and chains become graphite, so any other fragments can jam the face, and delay that by over 100 K. Near or below the simulated amounts of CHC*, DFT's layers rebuild the face or react, so their saturation is unsure, and a real face may go on reacting.", "rev-vdW-DF2": 423.0, "r²SCAN+rVV10": 448.0, "optB88-vdW": 423.0, "RPBE": 423.0}, {"member": "Rh(211)", "note": "In the model all sites are alike, and each fragment and top has the best place that was found, so on this face every site can act as the step's edge, and the terraces have no paths of their own. As the precursor lands, a ligand already lets go of much of its hold on the metal, so its binding includes that, and its first barriers aren't those of the whole molecule. Whether a search finds such a form is partly chance, and can make similar precursors' binding differ by over 2 eV. The precursor's carbon has no sink in the model's main runs, so any that stays shuts the face, and limits the growth by assumption. A lack of deposition by the precursor alone, or a window's upper end, is therefore no sign that it's stable. In the other limit, if its carbon can also become graphite with no barrier, which may be too easy, the precursor alone first goes on depositing at 125 °C in rev-vdW-DF2. Only bare C atoms and chains become graphite, so any other fragments can jam the face, and delay that by over 100 K. Near or below the simulated amounts of C*, DFT's layers rebuild the face or react, so their saturation is unsure, and a real face may go on reacting.", "rev-vdW-DF2": 398.0, "r²SCAN+rVV10": 423.0, "optB88-vdW": 423.0, "RPBE": 398.0}]}, {"quantity": "the width of the film's window of self-limited growth up to 400 °C, in K (25 for each temperature in it)", "methods_and_checks": ["Our own mean-field simulations of thermal ALD on one face of the film, every 25 °C from 50 to 650 °C, with rate constants from plane-wave DFT: rev-vdW-DF2's structures and vibrations, and each functional's single points. Doses are 10 Pa of the precursor for 2 s and 100 Pa of each co-reactant for 10 s. optB88-vdW is close kin to rev-vdW-DF2, and RPBE has no dispersion, which can give a molecule a false barrier to landing. The model has only the film's own surface and buries free carbon only where a quantity says so, so it can miss the decomposition that ends a real window. It assumes that by-products never return, so that an uphill cycle can run, that a dose of Si or B limits itself, and that just one layer of a compound film can react in a cycle, and mixes freely. It also assumes that H and a co-reactant's own species don't crowd the precursor's, though in DFT's layers they do. Many windows rest on that, so a note gives rev-vdW-DF2's value with shared crowding where it differs. Each cycle has its own list of steps, whose choice can change a carbon-bearing precursor's growth hundreds of times, and decide whether there is any. A full layer can jam, since a step's products need their whole size in it, which can give a false lack of growth. Growth can be very sensitive to those sizes: making one residue 7% smaller cut one cycle's a hundredfold, and giving fragments that differ only in H their own sizes, in place of one, moved some onsets by over 200 K, in several functionals alike. Growth counts as the film's where it's near its composition, the precursor doesn't go on depositing with its residues, and no one foreign solid stays favoured, with over one atom a nm² of its foreign elements on the face, through all the doses (in unlimited growth, the precursor's) of the last cycle, or of most of the last ones where they swing. One usually is after some dose, so a real film may be impure. Growth doesn't count as self-limited where a longer dose of the precursor, or of a co-reactant with Al or Zn, was found to raise the deposit steeply, to several layers. All four functionals put every checked deposition from a halide, a carbonyl or RuO4 too far uphill, by about half of its enthalpy's mean size, so a lack of growth, or etching, may be false even where they agree. This model missed our pass mark against published processes (70% of each outcome right, and temperatures within 50 K, better than guessing their median and 75% in order). So did an earlier version, whose cases guided its changes. It ran at its own doses, on flat faces, and is fitted to no case, but wasn't built blind to any. Growth counted, self-limited or not, at any temperature that the paper tried, unless one foreign solid stayed favoured. The figures are rev-vdW-DF2's. Its new cases are too few for a pass. Of 6 processes that grew the metal, it grew it in 3, but all of those are just old cases with one more dose. In 6 that grew an oxide or a nitride, it grew no metal, but nothing else either. For 7 precursors, its temperatures of decomposition were a mean 219 K from the published ones (42% of the absolute temperature; +162 K with its sign), or 120 K (23%; +40 K) if their carbon can become graphite, against 85 K for guessing their median. Many of the published ones are only upper bounds, and one is disputed. On the old cases, which are no test of the changes, it grew the metal in 19 of the 24 that did (RPBE in 4, and rev-vdW-DF2 in 2 if every adsorbate crowds every other), and wrongly in 3 of the 11 that didn't. It was off by 78 K (16%; +58 K) in 18 lowest reported temperatures of growth, against 47 K for guessing, and by 267 K (50%; +255 K) in 8 of decomposition, or 126 K (24%; +37 K) with graphite, against 86 K. Temperatures outside 50 to 650 °C count as those ends, and without graphite 9 of the 15 precursors didn't decompose below 650 °C. Most of the processes that grew the metal burn the ligands of Ru, Rh or Ir, and none confirms the model's growth from a chloride, or of a silicide or an aluminide. The model also missed our pass mark on published processes for Co, Cu, Ni, Pt, W and four nitrides, with no silicide or aluminide among them. They were listed beforehand, but the model was then changed after runs on closely related cycles, and a few weren't calculated. In rev-vdW-DF2 it grew the metal in 13 of 15 that did (7 if every adsorbate crowds every other, and 4 in RPBE), though two of those were only a Cu precursor's own decomposition. The count stayed at 13 until more of nitrogen's steps were added, which made it 14, but that came after these results had been seen, so the gain is no test. It grew the metal in just 2 of 12 more that had been set aside as poorer tests. It grew a conducting nitride in 2 of 10 that did, and only from 450 °C. Of 28 that gave an oxide, another nitride or nothing, it wrongly grew the conductor in 11 (4 with that crowding), and nothing in 14. With O₂ or O₃ as the only co-reactant, all 12 processes of Co, Cu, Ni and W really gave oxides, but it gave the metal in 7. It was off by a mean 122 K (23% of the absolute temperature; +89 K with its sign) in 11 lowest reported temperatures of growth, most of all on the nitrides, against 79 K for guessing their median. In 11 temperatures of decomposition, many only bounds and none on Cu or Ni, it was off by 264 K (51%; +264 K), or 135 K (26%; +84 K) with graphite, against 66 K. Those figures count as 650 °C the 2 that didn't grow below that, and the 7 that didn't decompose (1 with graphite)."], "members": [{"member": "MnP-type RhSi(011)", "note": "At 550 to 650 °C in rev-vdW-DF2; 450 to 650 °C in RPBE the deposit's ratio of Si to Rh is over an eighth off 1, so some or all of it is another silicide or the metal, though it counts as RhSi. Any metal from the precursor by itself grows at this compound face's rates, though it would soon cover the face, so such growth may be false. As the precursor lands, a ligand already lets go of much of its hold on the metal, so its binding includes that, and its first barriers aren't those of the whole molecule. Whether a search finds such a form is partly chance, and can make similar precursors' binding differ by over 2 eV. The precursor's carbon has no sink in the model's main runs, so any that stays shuts the face, and limits the growth by assumption. A lack of deposition by the precursor alone, or a window's upper end, is therefore no sign that it's stable. In the other limit, if its carbon can also become graphite with no barrier, which may be too easy, the precursor alone first goes on depositing at 575 °C in rev-vdW-DF2. Only bare C atoms and chains become graphite, so any other fragments can jam the face, and delay that by over 100 K. At 400 °C in rev-vdW-DF2 the cycles don't settle, but swing, and their mean is given. Such swings need the model's uniform layer, and may not be real. Near or below the simulated amounts of O*, DFT's layers rebuild the face or react, so their saturation is unsure, and a real face may go on reacting.", "rev-vdW-DF2": 0.0, "r²SCAN+rVV10": 0.0, "optB88-vdW": 0.0, "RPBE": 0.0}, {"member": "Rh(100)", "note": "The precursor's carbon has no sink in the model's main runs, so any that stays shuts the face, and limits the growth by assumption. A lack of deposition by the precursor alone, or a window's upper end, is therefore no sign that it's stable. In the other limit, if its carbon can also become graphite with no barrier, which may be too easy, the precursor alone first goes on depositing at 125 °C in rev-vdW-DF2. Only bare C atoms and chains become graphite, so any other fragments can jam the face, and delay that by over 100 K. Near or below the simulated amounts of C*, DFT's layers rebuild the face or react, so their saturation is unsure, and a real face may go on reacting.", "rev-vdW-DF2": 0.0, "r²SCAN+rVV10": 0.0, "optB88-vdW": 0.0, "RPBE": 0.0}, {"member": "Rh(111)", "note": "The precursor's carbon has no sink in the model's main runs, so any that stays shuts the face, and limits the growth by assumption. A lack of deposition by the precursor alone, or a window's upper end, is therefore no sign that it's stable. In the other limit, if its carbon can also become graphite with no barrier, which may be too easy, the precursor alone first goes on depositing at 150 °C in rev-vdW-DF2. Only bare C atoms and chains become graphite, so any other fragments can jam the face, and delay that by over 100 K. Near or below the simulated amounts of CHC*, DFT's layers rebuild the face or react, so their saturation is unsure, and a real face may go on reacting.", "rev-vdW-DF2": 0.0, "r²SCAN+rVV10": 0.0, "optB88-vdW": 0.0, "RPBE": 0.0}, {"member": "Rh(211)", "note": "In the model all sites are alike, and each fragment and top has the best place that was found, so on this face every site can act as the step's edge, and the terraces have no paths of their own. As the precursor lands, a ligand already lets go of much of its hold on the metal, so its binding includes that, and its first barriers aren't those of the whole molecule. Whether a search finds such a form is partly chance, and can make similar precursors' binding differ by over 2 eV. The precursor's carbon has no sink in the model's main runs, so any that stays shuts the face, and limits the growth by assumption. A lack of deposition by the precursor alone, or a window's upper end, is therefore no sign that it's stable. In the other limit, if its carbon can also become graphite with no barrier, which may be too easy, the precursor alone first goes on depositing at 125 °C in rev-vdW-DF2. Only bare C atoms and chains become graphite, so any other fragments can jam the face, and delay that by over 100 K. Near or below the simulated amounts of C* and Si*, DFT's layers rebuild the face or react, so their saturation is unsure, and a real face may go on reacting.", "rev-vdW-DF2": 0.0, "r²SCAN+rVV10": 0.0, "optB88-vdW": 0.0, "RPBE": 0.0}]}]}